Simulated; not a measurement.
{"formula": "NaAsTeO5", "space_group": "P-1", "property": "Bader charges", "method": {"name": "r²SCAN, with Bader's analysis of the density", "program": "our DFT code", "known_error": "In our tests on over 100 crystals, our DFT code's and VASP's mean charges of an element differed by 0.01 e in the median, and by about 0.3 e at most, in perchlorates, where our DFT code's match a calculation with all the electrons."}, "notes": ["A Bader charge is not an oxidation state: in a salt it's usually smaller, and in an alloy it also counts how the atoms share the space.", "Our own script averages the atoms' charges, and gives any maximum of the density on a bond between two like atoms of a non-metal or metalloid to those atoms.", "The values leave out spin–orbit coupling.", "The remaining notes are on the crystal's structure and ground state.", "The gap in r²SCAN is typically 20 to 30% too narrow, by our tests."], "structure": {"cell": {"a": 5.858, "b": 6.69, "c": 7.114, "alpha": 100.61, "beta": 108.24, "gamma": 111.82}, "sites": [["Na", "2i", 0.1716, 0.3708, 0.1419], ["As", "2i", 0.1764, 0.3618, 0.6823], ["Te", "2i", 0.3982, 0.957, 0.7562], ["O", "2i", 0.0305, 0.2049, 0.4191], ["O", "2i", 0.0479, 0.6562, 0.2206], ["O", "2i", 0.2617, 0.9158, 0.9666], ["O", "2i", 0.3909, 0.6295, 0.7033], ["O", "2i", 0.4053, 0.2788, 0.8139]], "relaxed_in": "r²SCAN", "starting_structure": "a guess, made by putting other elements into another crystal's structure, and relaxing or resizing it with learned potentials"}, "values": {"mean_charges_e": {"Na": 0.9, "As": 2.8, "Te": 2.48, "O": -1.24}, "mean_basin_volumes_Å3": {"Na": 8.9, "As": 7.9, "Te": 17.6, "O": 16.2}}, "ground_state": {"method": "r²SCAN", "program": "our DFT code", "energy_above_hull_meV_per_atom": 0, "magnetic_order": "none"}, "run_times": {"this_property": ["Our DFT code, r²SCAN single point with Bader charges (16 atoms, 210 k-points): 22 s on 16 vCPUs (Intel Xeon)."]}}